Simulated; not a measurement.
{"formula": "Ba7Sr5W4N16", "space_group": "P2_1", "property": "orbital make-up of the electronic states", "method": {"name": "r²SCAN, with Löwdin's projections of the states", "program": "our DFT code", "known_error": "In our tests on 61 crystals, our DFT code and VASP agreed within 0.05 eV on a centre and 1 point on a share nine times in ten, but another choice of orbitals often changes a share by 10 to 60% of itself, and typically moves a centre by 0.1 eV, or by 0.3 for an early metal's d and 0.7 for a metal's p."}, "notes": ["Our DFT code projects the states on free atoms' orbitals, made orthogonal by Löwdin's method, and our own script averages over energy, so counts and shares are approximate.", "A shell's centre is the mean energy of the middle 80% of its filled states, over all its element's atoms, and its marks are the means around their 10% and 90% points. Its count includes its share of the bonds, so a formally empty shell has one too.", "What a shell has below the lowest energy that is counted, as in the 2s bands of N, O and F, is left out, so its count can be short.", "Energies are from the valence-band top, and states are counted down to −12 eV, or −17 for Ba 5p. A shell may have gaps between its marks, so its centre is a mean and needn't be a level. Weight in a distant band can pull a mark far out, and the centre too.", "The shares of the highest filled and the lowest empty state are means over any states that are degenerate with them. Those within 0.3 eV can differ, since a flatter band nearby can outweigh that state.", "The rest of the states lies in shells that aren't named, such as most elements' outer s, or in no orbital, as between the atoms. Most metals' empty p shells aren't projected on, so their neighbours' counts and shares take in part of that weight.", "The empty d shells of Ba and Sr are projected on for the shares, and not for the counts.", "The d shells of Ba and Sr are wide enough to take in part of the neighbours' states, so their weight in the filled states can be too high.", "These states are calculated without spin–orbit coupling, which would split Ba 5p and W 5d.", "The remaining notes are on the crystal's structure and ground state.", "The gap in r²SCAN is typically 20 to 30% too narrow, by our tests."], "values": {"filled_shells": {"Ba 5p": {"electrons_per_atom": 6.0, "centre_eV": -11.91, "lower_mark_eV": -13.3, "upper_mark_eV": -11.0}, "W 5d": {"electrons_per_atom": 3.9, "centre_eV": -2.89, "lower_mark_eV": -6.0, "upper_mark_eV": -2.5}, "N 2p": {"electrons_per_atom": 4.4, "centre_eV": -1.52, "lower_mark_eV": -3.0, "upper_mark_eV": -0.3}}, "shares_within_0.3_eV_of_the_valence_band_top_percent": {"N 2p": 86, "Ba 5d": 6, "Sr 4d": 3, "the rest": 4}, "shares_within_0.3_eV_of_the_conduction_band_bottom_percent": {"Ba 5d": 41, "Sr 4d": 22, "W 5d": 16, "N 2p": 8, "the rest": 13}, "shares_of_the_highest_filled_state_percent": {"N 2p": 89, "Sr 4d": 4, "Ba 5d": 3, "the rest": 4}, "shares_of_the_lowest_empty_state_percent": {"Ba 5d": 43, "Sr 4d": 22, "W 5d": 17, "N 2p": 6, "the rest": 12}}, "structure": {"cell": {"a": 10.042, "b": 10.64, "c": 12.041, "beta": 90.08}, "sites": [["Ba", "2a", 0.0512, 0, 0.3788], ["Ba", "2a", 0.0548, 0.5012, 0.1168], ["Ba", "2a", 0.1226, 0.8024, 0.6438], ["Ba", "2a", 0.3744, 0.7421, 0.3523], ["Ba", "2a", 0.3775, 0.2435, 0.1469], ["Ba", "2a", 0.4382, 0.0446, 0.8839], ["Ba", "2a", 0.4436, 0.5432, 0.6164], ["Sr", "2a", 0.1275, 0.3063, 0.8625], ["Sr", "2a", 0.2167, 0.3944, 0.3947], ["Sr", "2a", 0.2163, 0.8961, 0.1047], ["Sr", "2a", 0.2831, 0.6484, 0.897], ["Sr", "2a", 0.2839, 0.149, 0.6054], ["W", "2a", 0.0426, 0.6759, 0.3811], ["W", "2a", 0.0472, 0.1745, 0.112], ["W", "2a", 0.4497, 0.3679, 0.8842], ["W", "2a", 0.4531, 0.8677, 0.6158], ["N", "2a", 0.0501, 0.5409, 0.8268], ["N", "2a", 0.0564, 0.0471, 0.6845], ["N", "2a", 0.0679, 0.7782, 0.9695], ["N", "2a", 0.0717, 0.2781, 0.5355], ["N", "2a", 0.1211, 0.7777, 0.2727], ["N", "2a", 0.1253, 0.273, 0.223], ["N", "2a", 0.174, 0.6126, 0.4772], ["N", "2a", 0.1785, 0.1152, 0.0145], ["N", "2a", 0.3218, 0.4316, 0.9824], ["N", "2a", 0.3245, 0.9313, 0.5181], ["N", "2a", 0.364, 0.2672, 0.7789], ["N", "2a", 0.3713, 0.7649, 0.7219], ["N", "2a", 0.4302, 0.2661, 0.4658], ["N", "2a", 0.4326, 0.765, 0.0357], ["N", "2a", 0.4482, 0.4955, 0.316], ["N", "2a", 0.4506, 0.9955, 0.1832]], "relaxed_in": "r²SCAN", "starting_structure": "a guess, made by putting other elements into another crystal's structure, and relaxing or resizing it with learned potentials"}, "ground_state": {"method": "r²SCAN", "program": "our DFT code", "energy_above_hull_meV_per_atom": 0, "magnetic_order": "none"}, "notes_on_the_results": {"notes": ["The highest energy at which Ba 5p holds most of the states is −10.69 eV, and the next band begins 7.20 eV above that."]}, "run_times": {"this_property": ["Our DFT code, r²SCAN single point with density of states, 2 runs (64 atoms, 3×3×3 k-mesh, 180-point k-mesh for the density of states): 14 to 37 min each on 16 vCPUs.", "Of these, the runs added for the analysis of the shells (methods run: r²SCAN) used 3.8 vCPU-hours.", "Of these, the runs added for the analysis of the band edges (methods run: r²SCAN) used 9.8 vCPU-hours.", "A calculation may also rest on runs that weren't added for it."]}}